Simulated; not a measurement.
{"formula": "V2Ni3Ru3", "space_group": "Pmmm", "property": "plasma frequency and Fermi velocity", "method": {"name": "r²SCAN", "program": "The DFT code and BoltzTraP2 26.3.1", "known_error": "In our tests on 28 metals, its plasma frequencies missed the measured ones by 13% in the median and were mostly too high, most of all in the magnets Fe and FeSn, at 1.7 and 2.6 times the measured."}, "notes": ["BoltzTraP2 interpolated the bands from 8925 irreducible k-points. The sums over the Fermi surface are at 300 K, without spin–orbit coupling. The plasma frequency is Drude's, unscreened. All electrons are taken to have one mean free path λ, which isn't calculated. Correlations that make electrons heavier are left out.", "These are the figures of the magnetic order that is given, and can change much with that order."], "caution": "The crystal's structure or ground state is in some doubt; see the notes after the results.", "values": {"plasma_frequency_eV": 4.08, "rms_fermi_velocity_1e5_m_per_s": 3.47, "resistivity_times_mean_free_path_1e-16_ohm_m2": 11.4, "lowest_plasma_frequency_eV": 2.76, "highest_plasma_frequency_eV": 4.84, "resistivity_times_mean_free_path_along_best_axis_1e-16_ohm_m2": 7.69, "resistivity_times_mean_free_path_along_worst_axis_1e-16_ohm_m2": 26.0}, "structure": {"cell": {"a": 3.672, "b": 3.768, "c": 7.037}, "sites": [["V", "2q", 0, 0, 0.2472], ["Ni", "1e", 0, 0.5, 0], ["Ni", "2t", 0.5, 0.5, 0.2442], ["Ru", "1b", 0.5, 0, 0], ["Ru", "1d", 0.5, 0, 0.5], ["Ru", "1g", 0, 0.5, 0.5]], "relaxed_in": "r²SCAN", "starting_structure": "a guess, made by putting other elements into a known structure and scaling its cell"}, "ground_state": {"method": "r²SCAN", "program": "dft", "energy_above_hull_meV_per_atom": 23, "magnetic_order": "antiferromagnetic", "kind_of_order_is_decided_in_this_method": false}, "notes_on_the_results": {"notes": ["The plasma frequency is 4.84 eV along b, 4.34 along a and 2.76 along c, with a root mean square of 4.08. On their own k-mesh, these sums have 0.64 states per eV and atom at the Fermi level.", "The resistivity times λ is 7.69 × 10⁻¹⁶ Ω m² along b, 10.7 along a and 26.0 along c, with a harmonic mean of 11.4.", "The remaining notes are on the crystal's structure and ground state.", "The magnetic order is undecided, since the lowest states are too close to rank with confidence. DFT often gives a metal weak moments that the real one lacks, so this one's may not be real."]}, "run_times": {"this_property": ["r²SCAN single point with band energies, 52 runs (16 atoms, 462 k-points, spin-polarised): from 37 s (bands at 303 k-points) to 1.7 min (bands at 320 k-points) on 16 vCPUs (AMD EPYC), summing to 57 min.", "BoltzTraP2, band interpolation and Boltzmann transport, 4 runs (16 atoms, 34 bands): from 5 s (84 irreducible k-points) to 19 s (1,288 irreducible k-points) on 4 vCPUs (AMD EPYC), summing to 39 s.", "BoltzTraP2, band interpolation and Boltzmann transport, 2 runs (16 atoms, 34 bands): 69 s (3,330 irreducible k-points) and 4.7 min (8,925 irreducible k-points) on 32 vCPUs (AMD EPYC).", "Together these used 18 vCPU-hours."]}}